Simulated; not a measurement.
{"material": "C2/c Nb₂O₅(100) on Pna2₁ BeSiN₂(100)", "family": "junctions of semiconductors and insulators", "design": {"substrate": "BeSiN2", "film": "Nb2O5", "fit": 1}, "method": "One abrupt interface between two stoichiometric slabs in vacuum, at 0 K, with the film strained to the substrate. Indices are on the axes of each space group's standard setting. Each crystal was relaxed beforehand in r²SCAN+rVV10 in VASP. The learned potential PET-MAD ranked its faces and endings, and with D3 chose the arrangement, and but for magnetic metals and some other magnets set the film's thinning and inner displacements and each slab's far face, which DFT holds as they are. r²SCAN+rVV10 in our DFT code (PAW, 480 eV, dipole correction) relaxed up to 6 Å on each side of the interface, and the same atoms of each slab alone, for up to three pairs of endings. The values are those of the pair with the highest work of separation less the cost of its two cuts, which is the potential's less what the bare slabs gain in DFT. Band edges are those of the unstrained bulk crystals in HSE06, plus any spin–orbit shift from r²SCAN in VASP, lined up by the atoms' potentials in each slab's middle, and followed to the interface along any field there.", "check_against_measurements": {"summary": "The valence offsets were compared with published measurements on 103 pairs, whatever face was measured, and the conduction offsets on 40, many of them derived from measured gaps. They were 0.91 and 0.93 eV off (root mean square). Half of the valence offsets were within 0.38 eV, but 19 missed by over 1 eV, and the worst by 3.9 eV. Sorted afterwards, those with a face that is said to be made neutral by a partly filled plane, or with a warning of a field, did no better than predicting no change, and those with a gap of over 6 eV were about 1.2 eV off. The work and the dipole are unchecked. About a fifth of the library was added after this comparison: most of its magnets, ordered alloys and semimetals, every crystal of over 24 atoms, and those with Pr, Nd or a noble gas.", "properties": {"valence offset": {"bar": "missed, with a mean error in a change of 0.92 eV, against a bar of 0.35 and 1.76 for predicting no change", "least_change_taken_as_resolved": "0.95 eV"}, "conduction offset": {"bar": "missed, with a mean error in a change of 0.70 eV, against a bar of 0.35 and 1.42 for predicting no change", "least_change_taken_as_resolved": "0.95 eV"}}}, "known_limit": "Our DFT code often warns that a k-mesh, which is shifted off Γ, lacks the crystal's symmetry. For 107 bulk crystals with that warning, the HSE06 gaps were within 0.1 eV of VASP's. Its effect on the slabs is untested.", "warnings": ["Nothing tests how far the two crystals would react in time, or whether this interface could be grown. Other faces, endings or oxygen contents can give very different values."], "caution": "Some of these results are doubtful; see the notes after them.", "substrate": {"formula": "BeSiN2", "space_group": "Pna2_1", "lattice_lengths_A": [4.969, 5.739, 4.672], "face": "(100)", "cells_in_the_ending": 1, "outer_planes_before_relaxing": "BeSiN₂, BeSiN₂ at 0.8 Å, BeSiN₂ at 2.5 Å", "on_the_relaxed_bare_face": "each element's outermost atom lies at a depth of 0.0 Å for N, 0.2 Å for Be and 0.2 Å for Si", "hse06_gap_eV": 6.5, "r2scan_rvv10_gap_without_spin_orbit_coupling_eV": 5.76, "spin_orbit_coupling_included": false, "bare_ionisation_energy_eV": 7.56, "bare_electron_affinity_eV": 1.06}, "film": {"formula": "Nb2O5", "space_group": "C2/c", "lattice_lengths_A": [12.77, 4.868, 5.545], "face": "(100)", "cells_in_the_ending": 1, "outer_planes_before_relaxing": "O₂, Nb₂ at 0.8 Å, O₂ at 1.2 Å, O₂ at 2.5 Å", "on_the_relaxed_bare_face": "each element's outermost atom lies at a depth of 0.0 Å for O and 0.8 Å for Nb", "note": "The lattice lengths are the unstrained crystal's, and the bare levels the strained film's.", "hse06_gap_eV": 4.11, "r2scan_rvv10_gap_without_spin_orbit_coupling_eV": 3.09, "spin_orbit_coupling_included": true, "bare_ionisation_energy_eV": 8.73, "bare_electron_affinity_eV": 4.63}, "fit": "1 cell of Nb₂O₅(100) on 1 of BeSiN₂(100), with [010] along [001], in 26.8 Å² and 98 atoms; the film is strained by +3.5% and −4.0% in the plane and +0.2% along its normal", "values": {"valence_offset_eV": -0.99, "conduction_offset_eV": -3.39, "work_of_separation_J_per_m2": 2.6, "shortest_distance_across_A": 1.66, "interface_dipole_eV": 0.18, "alignment": "staggered (type II), with the lower conduction edge in Nb₂O₅ and the higher valence edge in BeSiN₂"}, "standard_errors": {}, "definitions": {"valence_offset_eV": "The film's valence edge less the substrate's.", "conduction_offset_eV": "The film's conduction edge less the substrate's.", "work_of_separation_J_per_m2": "The energy to part the interface into two relaxed slabs, with the film still strained.", "shortest_distance_across_A": "The shortest distance between an atom of the substrate and one of the film.", "interface_dipole_eV": "How far joining raises the film's levels against the substrate's, from where a common vacuum level puts them."}, "search": ["the learned potential PET-MAD, with D3's dispersion, relaxed 32 placings, and has a work of separation of 2.65 J/m² for this one", "BeSiN₂ ends, before relaxing and in one cell of its face, in BeSiN₂, BeSiN₂ at 0.8 Å, BeSiN₂ at 2.5 Å", "Nb₂O₅ ends, before relaxing and in one cell of its face, in O₂, Nb₂ at 0.8 Å, O₂ at 1.2 Å, O₂ at 2.5 Å"], "other_endings": [], "bonding": "shortest distance across 1.66 Å (O–Be, the film's atom first); contacts within 1.17 times their covalent radii and 0.7 Å of both atoms' shortest: O–Be 3.7 per nm² at 1.66 Å, O–Si 3.7 per nm² at 1.68 Å, Nb–N 3.7 per nm² at 2.11 Å", "structure": {"cell_A": [[4.672, 0.0, 0.0], [0.0, 5.739, 0.0], [0.0, 0.0, 48.0]], "symbols": "N Si Be N N Be Si N Si N Be N N Be Si N Si N Be N N Be Si N N Si Be N N Be Si N Si N Be N N Be Si N Si N Be N N Be Si N Si N Be N N Be Si N O O Nb Nb O O O O O O Nb Nb O O O O Nb Nb O O O O O O Nb Nb O O O O Nb Nb O O O O O O Nb Nb O O", "substrate_atoms": 56, "positions_from_the_learned_potential_A": [[0.63, 5.06, 6.63], [2.22, 2.17, 6.86], [2.17, 5.04, 6.85], [0.6, 2.18, 6.65], [2.96, 3.61, 7.29], [0.02, 0.68, 7.27], [0.05, 3.68, 7.33], [2.93, 0.73, 7.42], [2.33, 0.71, 9.11], [0.56, 3.6, 9.06], [2.3, 3.6, 9.17], [0.61, 0.72, 9.14], [2.94, 5.03, 9.88], [0.01, 2.16, 9.88], [0.02, 5.02, 9.9], [2.91, 2.14, 9.9], [2.34, 2.15, 11.55], [0.56, 5.0, 11.55], [2.34, 5.02, 11.56], [0.59, 2.17, 11.58], [2.93, 3.57, 12.36], [0.0, 0.72, 12.38], [0.0, 3.59, 12.39], [2.9, 0.74, 12.39], [0.56, 3.6, 14.03], [2.34, 0.72, 14.03], [2.34, 3.59, 14.04], [0.59, 0.7, 14.06], [2.93, 5.04, 14.85], [0.0, 2.15, 14.86], [0.0, 5.02, 14.88], [2.9, 2.13, 14.88], [2.34, 2.15, 16.52], [0.56, 5.0, 16.52], [2.34, 5.02, 16.53], [0.59, 2.17, 16.55], [2.93, 3.57, 17.33], [0.0, 0.72, 17.35], [0.0, 3.59, 17.36], [2.9, 0.74, 17.36], [2.33, 0.72, 19.0], [0.56, 3.61, 18.99], [2.34, 3.57, 19.04], [0.59, 0.71, 18.99], [2.92, 5.03, 19.8], [4.67, 2.15, 19.82], [4.67, 5.05, 19.8], [2.9, 2.11, 19.87], [2.35, 2.1, 21.55], [0.56, 5.08, 21.43], [2.35, 5.0, 21.52], [0.6, 2.18, 21.47], [3.02, 3.53, 22.25], [4.55, 0.78, 22.3], [0.04, 3.64, 22.17], [2.8, 0.66, 22.44], [0.78, 3.91, 41.37], [0.47, 1.04, 41.37], [1.64, 2.21, 40.52], [4.29, 5.08, 40.52], [2.87, 0.82, 40.42], [3.06, 3.69, 40.42], [0.23, 5.21, 38.75], [1.03, 2.34, 38.74], [3.21, 1.34, 37.43], [2.73, 4.21, 37.44], [4.18, 5.62, 37.02], [1.77, 2.75, 37.02], [0.32, 3.69, 36.17], [0.96, 0.83, 36.17], [3.29, 5.43, 35.13], [2.65, 2.56, 35.13], [4.1, 3.5, 34.27], [1.85, 0.63, 34.27], [0.4, 2.04, 33.88], [0.88, 4.91, 33.88], [2.56, 1.12, 32.56], [3.39, 3.99, 32.56], [0.88, 3.06, 31.24], [0.39, 0.19, 31.24], [1.85, 1.6, 30.85], [4.1, 4.47, 30.85], [2.65, 5.41, 29.99], [3.3, 2.54, 30.0], [0.97, 1.4, 28.94], [0.33, 4.28, 28.92], [1.75, 5.23, 27.99], [4.15, 2.35, 28.2], [2.75, 3.74, 27.65], [3.25, 0.88, 27.68], [0.31, 2.81, 26.46], [1.18, 5.63, 26.25], [3.18, 4.65, 24.99], [2.63, 1.88, 25.04], [4.1, 3.09, 24.9], [1.95, 0.32, 24.38], [0.3, 1.07, 23.88], [0.7, 3.85, 23.69]], "relaxed_positions_A": [[0.63, 5.06, 6.63], [2.22, 2.17, 6.86], [2.17, 5.04, 6.85], [0.6, 2.18, 6.65], [2.96, 3.61, 7.29], [0.02, 0.68, 7.27], [0.05, 3.68, 7.33], [2.93, 0.73, 7.42], [2.33, 0.71, 9.11], [0.56, 3.6, 9.06], [2.3, 3.6, 9.17], [0.61, 0.72, 9.14], [2.94, 5.03, 9.88], [0.01, 2.16, 9.88], [0.02, 5.02, 9.9], [2.91, 2.14, 9.9], [2.34, 2.15, 11.55], [0.56, 5.0, 11.55], [2.34, 5.02, 11.56], [0.59, 2.17, 11.58], [2.93, 3.57, 12.36], [0.0, 0.72, 12.38], [0.0, 3.59, 12.39], [2.9, 0.74, 12.39], [0.56, 3.6, 14.03], [2.34, 0.72, 14.03], [2.34, 3.59, 14.04], [0.59, 0.7, 14.06], [2.93, 5.04, 14.85], [0.0, 2.15, 14.86], [0.0, 5.02, 14.88], [2.9, 2.13, 14.88], [2.34, 2.15, 16.52], [0.56, 5.0, 16.52], [2.34, 5.02, 16.53], [0.59, 2.17, 16.55], [2.93, 3.57, 17.33], [0.0, 0.72, 17.35], [0.0, 3.59, 17.36], [2.9, 0.74, 17.36], [2.33, 0.72, 19.0], [0.56, 3.61, 19.0], [2.34, 3.58, 19.03], [0.59, 0.72, 19.0], [2.92, 5.04, 19.82], [4.66, 2.15, 19.82], [4.67, 5.05, 19.81], [2.9, 2.11, 19.88], [2.35, 2.1, 21.55], [0.57, 5.08, 21.44], [2.35, 4.99, 21.52], [0.6, 2.18, 21.48], [3.02, 3.52, 22.27], [4.56, 0.77, 22.3], [0.03, 3.64, 22.18], [2.8, 0.66, 22.45], [0.78, 3.88, 41.4], [0.48, 1.01, 41.39], [1.65, 2.19, 40.54], [4.29, 5.06, 40.55], [2.87, 0.79, 40.44], [3.06, 3.66, 40.44], [0.24, 5.18, 38.77], [1.04, 2.31, 38.76], [3.21, 1.31, 37.45], [2.74, 4.19, 37.46], [4.18, 5.59, 37.04], [1.78, 2.73, 37.04], [0.32, 3.67, 36.19], [0.96, 0.8, 36.2], [3.3, 5.4, 35.15], [2.65, 2.53, 35.15], [4.1, 3.47, 34.3], [1.85, 0.6, 34.3], [0.4, 2.02, 33.9], [0.88, 4.89, 33.9], [2.56, 1.1, 32.58], [3.39, 3.96, 32.58], [0.88, 3.04, 31.26], [0.4, 0.16, 31.27], [1.85, 1.58, 30.87], [4.1, 4.45, 30.87], [2.65, 5.38, 30.02], [3.3, 2.52, 30.02], [0.97, 1.38, 28.96], [0.33, 4.26, 28.95], [1.74, 5.22, 28.0], [4.15, 2.34, 28.21], [2.76, 3.73, 27.67], [3.24, 0.87, 27.71], [0.32, 2.79, 26.48], [1.16, 5.61, 26.29], [3.16, 4.62, 25.02], [2.64, 1.83, 25.05], [4.1, 3.07, 24.92], [1.95, 0.3, 24.35], [0.31, 1.05, 23.89], [0.7, 3.84, 23.72]], "largest_force_eV_per_A": 0.068}, "notes_on_the_results": {"warnings": ["Alone, the slab of BeSiN₂ has states deep in its gap, as a face that isn't fully reconstructed does. Its bare levels, the dipole and the work may therefore be far from a real surface's, and so may the line-up where the crystals hardly bond."]}, "run_times": ["structure search with the learned potential PET-MAD and D3 (98 atoms): 396 s on 16 vCPUs (AMD EPYC).", "r²SCAN+rVV10 potentials and edges of a bulk crystal in our DFT code, 2 runs (14 to 16 atoms): 6 to 8 s each on 16 vCPUs (AMD EPYC, Intel Xeon).", "HSE06 band edges of a bulk crystal in our DFT code, 2 runs (14 to 16 atoms): 7 to 19 s each on 16 vCPUs (AMD EPYC, Intel Xeon).", "r²SCAN+rVV10 relaxation of a slab in our DFT code, 3 runs (42 to 98 atoms): 28 to 231 s each on 16 vCPUs (AMD EPYC).", "r²SCAN+rVV10 single point of a slab in our DFT code, 3 runs (42 to 98 atoms): 14 to 53 s each on 16 vCPUs (AMD EPYC)."]}